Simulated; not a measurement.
{"material": "Fm-3m PrN(100) on P4/nmm BiOF(001)", "family": "junctions of semiconductors and insulators", "design": {"substrate": "BiOF", "film": "PrN", "fit": 1}, "method": "One abrupt interface between two stoichiometric slabs in vacuum, at 0 K, with the film strained to the substrate. Indices are on the axes of each space group's standard setting. Each crystal was relaxed beforehand in r²SCAN+rVV10 in VASP. The learned potential PET-MAD ranked its faces and endings, and with D3 chose the arrangement, and but for magnetic metals and some other magnets set the film's thinning and inner displacements and each slab's far face, which DFT holds as they are. r²SCAN+rVV10 in our DFT code (PAW, 480 eV, dipole correction) relaxed up to 6 Å on each side of the interface, and the same atoms of each slab alone, for up to three pairs of endings. The values are those of the pair with the highest work of separation less the cost of its two cuts, which is the potential's less what the bare slabs gain in DFT. Band edges are those of the unstrained bulk crystals in HSE06, plus any spin–orbit shift, lined up by the atoms' potentials in each slab's middle, and followed to the interface along any field there. The spin–orbit shifts of BiOF and PrN are HSE06's own, on that build. They're how far the whole zone's edges move, against the mean potential, when the coupling is turned on.", "check_against_measurements": {"summary": "The valence offsets were compared with published measurements on 103 pairs, whatever face was measured, and the conduction offsets on 40, many of them derived from measured gaps. They were 0.91 and 0.93 eV off (root mean square). Half of the valence offsets were within 0.38 eV, but 19 missed by over 1 eV, and the worst by 3.9 eV. Sorted afterwards, those with a face that is said to be made neutral by a partly filled plane, or with a warning of a field, did no better than predicting no change, and those with a gap of over 6 eV were about 1.2 eV off. The work and the dipole are unchecked. About a fifth of the library was added after this comparison: most of its magnets, ordered alloys and semimetals, every crystal of over 24 atoms, and those with Pr, Nd or a noble gas.", "properties": {"valence offset": {"bar": "missed, with a mean error in a change of 0.92 eV, against a bar of 0.35 and 1.76 for predicting no change", "least_change_taken_as_resolved": "0.95 eV"}, "conduction offset": {"bar": "missed, with a mean error in a change of 0.70 eV, against a bar of 0.35 and 1.42 for predicting no change", "least_change_taken_as_resolved": "0.95 eV"}}}, "known_limit": "Our DFT code often warns that a k-mesh, which is shifted off Γ, lacks the crystal's symmetry. For 107 bulk crystals with that warning, the HSE06 gaps were within 0.1 eV of VASP's. Its effect on the slabs is untested.", "warnings": ["The 4f electrons of Pr are held in the core, as for a trivalent atom, by pslibrary's PAW files with an added f projector that was set by agreement with VASP.", "In real PrN, 4f levels can lie inside this gap, which may then be narrower, and neither code has them.", "Nothing tests how far the two crystals would react in time, or whether this interface could be grown. Other faces, endings or oxygen contents can give very different values."], "caution": "Some of these results are doubtful; see the notes after them.", "substrate": {"formula": "BiOF", "space_group": "P4/nmm", "lattice_lengths_A": [3.729, 3.729, 6.179], "face": "(001)", "cells_in_the_ending": 1, "outer_planes_before_relaxing": "F, Bi at 0.8 Å, O₂ at 2.1 Å", "on_the_relaxed_bare_face": "each element's outermost atom lies at a depth of 0.0 Å for F, 0.8 Å for Bi and 2.1 Å for O", "hse06_gap_eV": 4.09, "r2scan_rvv10_gap_without_spin_orbit_coupling_eV": 3.78, "spin_orbit_coupling_included": true, "bare_ionisation_energy_eV": 7.51, "bare_electron_affinity_eV": 3.42}, "film": {"formula": "PrN", "space_group": "Fm-3m", "lattice_lengths_A": [5.202, 5.202, 5.202], "face": "(100)", "cells_in_the_ending": 1, "outer_planes_before_relaxing": "PrN, PrN at 2.6 Å", "on_the_relaxed_bare_face": "each element's outermost atom lies at a depth of 0.0 Å for Pr and 0.1 Å for N", "note": "The lattice lengths are the unstrained crystal's, and the bare levels the strained film's.", "hse06_gap_eV": 0.43, "r2scan_rvv10_gap_without_spin_orbit_coupling_eV": 0.06, "spin_orbit_coupling_included": true, "bare_ionisation_energy_eV": 3.73, "bare_electron_affinity_eV": 3.29}, "fit": "1 cell of PrN(100) on 1 of BiOF(001), with [01-1] along [100], in 13.9 Å² and 36 atoms; the film is strained by +1.4% and +1.4% in the plane and −0.6% along its normal", "values": {"valence_offset_eV": 3.28, "conduction_offset_eV": -0.37, "work_of_separation_J_per_m2": 1.2, "shortest_distance_across_A": 2.46, "interface_dipole_eV": -0.5, "alignment": "straddling (type I), with the lower conduction edge in PrN and the higher valence edge in PrN"}, "standard_errors": {}, "definitions": {"valence_offset_eV": "The film's valence edge less the substrate's.", "conduction_offset_eV": "The film's conduction edge less the substrate's.", "work_of_separation_J_per_m2": "The energy to part the interface into two relaxed slabs, with the film still strained.", "shortest_distance_across_A": "The shortest distance between an atom of the substrate and one of the film.", "interface_dipole_eV": "How far joining raises the film's levels against the substrate's, from where a common vacuum level puts them."}, "search": ["the learned potential PET-MAD, with D3's dispersion, relaxed 32 placings, and has a work of separation of 1.39 J/m² for this one", "BiOF ends, before relaxing and in one cell of its face, in F, Bi at 0.8 Å, O₂ at 2.1 Å", "PrN ends, before relaxing and in one cell of its face, in PrN, PrN at 2.6 Å", "the potential has no spin, and was given La in place of Pr"], "other_endings": [], "bonding": "shortest distance across 2.46 Å (Pr–F, the film's atom first); contacts within 1.17 times their covalent radii and 0.7 Å of both atoms' shortest: Pr–F 7.2 per nm² at 2.46 Å", "structure": {"cell_A": [[3.729, 0.0, 0.0], [0.0, 3.729, 0.0], [0.0, 0.0, 53.76]], "symbols": "F Bi O O Bi F F Bi O O Bi F F Bi O O Bi F Pr N Pr N Pr N Pr N Pr N Pr N Pr N Pr N Pr N", "substrate_atoms": 18, "positions_from_the_learned_potential_A": [[2.0, 0.17, 6.98], [3.63, 1.75, 7.8], [3.71, 3.71, 9.11], [1.84, 1.85, 9.11], [1.82, 3.67, 10.4], [0.05, 1.94, 11.27], [1.86, 0.0, 13.15], [0.0, 1.86, 14.0], [0.0, 0.0, 15.3], [1.86, 1.86, 15.3], [1.86, 0.0, 16.6], [0.0, 1.86, 17.45], [1.87, 3.63, 19.42], [0.0, 1.89, 20.18], [0.0, 3.72, 21.5], [1.87, 1.85, 21.5], [1.86, 3.73, 22.76], [0.01, 1.85, 23.61], [0.0, 1.85, 46.78], [1.86, 3.7, 46.69], [1.87, 3.72, 44.25], [3.72, 1.85, 44.33], [3.73, 1.85, 41.64], [1.86, 3.71, 41.64], [1.86, 3.71, 39.06], [3.73, 1.85, 39.06], [3.73, 1.85, 36.47], [1.86, 3.71, 36.47], [1.86, 3.71, 33.89], [3.73, 1.85, 33.89], [3.73, 1.85, 31.3], [1.86, 3.71, 31.3], [1.87, 3.71, 28.69], [3.73, 1.86, 28.68], [0.0, 1.85, 26.11], [1.85, 3.72, 26.24]], "relaxed_positions_A": [[2.0, 0.17, 6.98], [3.63, 1.75, 7.8], [3.71, 3.71, 9.11], [1.84, 1.85, 9.11], [1.82, 3.67, 10.4], [0.05, 1.94, 11.27], [1.86, 0.0, 13.15], [0.0, 1.86, 14.0], [0.0, 0.0, 15.3], [1.86, 1.86, 15.3], [1.86, 0.0, 16.6], [0.0, 1.86, 17.45], [1.87, 3.76, 19.33], [-0.01, 1.84, 20.18], [-0.0, 3.72, 21.47], [1.86, 1.86, 21.47], [1.86, 3.71, 22.76], [-0.0, 1.86, 23.55], [0.0, 1.85, 46.62], [1.86, 3.7, 46.52], [1.87, 3.71, 44.09], [3.72, 1.85, 44.17], [3.73, 1.85, 41.48], [1.86, 3.71, 41.48], [1.86, 3.71, 38.9], [3.73, 1.85, 38.9], [3.73, 1.85, 36.31], [1.86, 3.71, 36.31], [1.86, 3.71, 33.72], [3.73, 1.85, 33.72], [3.73, 1.85, 31.14], [1.86, 3.71, 31.14], [1.86, 3.71, 28.55], [3.73, 1.85, 28.53], [0.0, 1.85, 26.01], [1.86, 3.72, 26.05]], "largest_force_eV_per_A": 0.069}, "notes_on_the_results": {"warnings": ["The comparison with measurements had no search of the whole zone, and took every spin–orbit shift from r²SCAN, so it doesn't test how the edges of BiOF and PrN are found here."]}, "run_times": ["structure search with the learned potential PET-MAD and D3 (36 atoms): 124 s on 16 vCPUs (AMD EPYC).", "r²SCAN+rVV10 potentials and edges of a bulk crystal in our DFT code, 2 runs (2 to 6 atoms): 4 s each on 16 vCPUs (AMD EPYC).", "HSE06 band edges of a bulk crystal in our DFT code (6 atoms): 6 s on 16 vCPUs (AMD EPYC).", "HSE06 band edges of a bulk crystal in our DFT code (2 atoms): 28 s on 16 vCPUs (AMD EPYC).", "r²SCAN+rVV10 relaxation of a slab in our DFT code, 3 runs (18 to 36 atoms): 14 to 139 s each on 16 vCPUs (AMD EPYC).", "r²SCAN+rVV10 single point of a slab in our DFT code, 3 runs (18 to 36 atoms): 10 to 63 s each on 16 vCPUs (AMD EPYC, Intel Xeon).", "HSE06 band edges of BiOF, at listed points and over the zone, in our DFT code (6 atoms): 12 s on 16 vCPUs (AMD EPYC).", "HSE06 band edges of BiOF over the zone, without and with spin–orbit coupling, each started from r²SCAN, in our DFT code (6 atoms): 38 s on 16 vCPUs (Intel Xeon).", "HSE06 band edges of PrN, at listed points and over the zone, in our DFT code (2 atoms): 6 s on 16 vCPUs (AMD EPYC).", "HSE06 band edges of PrN over the zone, without and with spin–orbit coupling, each started from r²SCAN, in our DFT code (2 atoms): 62 s on 16 vCPUs (Intel Xeon)."]}